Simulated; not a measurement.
{"formula": "Mg2Ir3Al9", "space_group": "Cmcm", "property": "plasma frequency and Fermi velocity", "method": {"name": "r²SCAN", "program": "The DFT code and BoltzTraP2 26.3.1", "known_error": "In our tests on 28 metals, its plasma frequencies missed the measured ones by 13% in the median and were mostly too high, most of all in the magnets Fe and FeSn, at 1.7 and 2.6 times the measured."}, "notes": ["BoltzTraP2 interpolated the bands from 1456 irreducible k-points. The sums over the Fermi surface are at 300 K, without spin–orbit coupling. The plasma frequency is Drude's, unscreened. All electrons are taken to have one mean free path λ, which isn't calculated. Correlations that make electrons heavier are left out."], "values": {"plasma_frequency_eV": 3.51, "rms_fermi_velocity_1e5_m_per_s": 4.9, "resistivity_times_mean_free_path_1e-16_ohm_m2": 21.4, "lowest_plasma_frequency_eV": 2.82, "highest_plasma_frequency_eV": 3.94, "resistivity_times_mean_free_path_along_best_axis_1e-16_ohm_m2": 18.7, "resistivity_times_mean_free_path_along_worst_axis_1e-16_ohm_m2": 28.2}, "structure": {"cell": {"a": 12.791, "b": 7.471, "c": 9.411}, "sites": [["Mg", "8g", 0.1626, 0.1608, 0.25], ["Ir", "4a", 0, 0, 0], ["Ir", "8e", 0.3267, 0, 0], ["Al", "4c", 0, 0.873, 0.25], ["Al", "8f", 0, 0.3335, 0.0597], ["Al", "8g", 0.108, 0.553, 0.25], ["Al", "16h", 0.1665, 0.1692, 0.5721]], "relaxed_in": "r²SCAN", "starting_structure": "a guess, made by putting other elements into another crystal's structure, and relaxing or resizing it with learned potentials"}, "ground_state": {"method": "r²SCAN", "program": "dft", "energy_above_hull_meV_per_atom": 30, "magnetic_order": "none"}, "notes_on_the_results": {"notes": ["The plasma frequency is 3.94 eV along b, 3.66 along a and 2.82 along c, with a root mean square of 3.51. On their own k-mesh, these sums have 0.31 states per eV and atom at the Fermi level.", "The resistivity times λ is 18.7 × 10⁻¹⁶ Ω m² along b, 19.6 along a and 28.2 along c, with a harmonic mean of 21.4."]}, "run_times": {"this_property": ["r²SCAN single point with band energies, 10 runs (28 atoms, 96 k-points): from 7 s (bands at 37 k-points) to 62 s (bands at 728 k-points) on 16 vCPUs (AMD EPYC), summing to 6.0 min.", "BoltzTraP2, band interpolation and Boltzmann transport, 5 runs (28 atoms): from 3 s (8 bands, 37 irreducible k-points) to 12 s (9 bands, 1,456 irreducible k-points) on 4 vCPUs (Intel Xeon), summing to 29 s.", "Together these used 97 vCPU-minutes."]}}